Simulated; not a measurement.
{"formula": "Ca8Rh4B", "space_group": "Fd-3m", "property": "magnetic ground state among collinear orders", "method": {"name": "r²SCAN", "program": "dft", "known_error": "On metals with no moment on V to Ni or in an f shell in our tests, it told rightly whether a magnet has a net moment or is an antiferromagnet in 4 of 7, gave moments to 7 of 18 that have no magnetic order, and made weak magnets' moments several times too large. Its competing phases and elements may have used any of our builds. Put on one zero, their energies agreed within 0.13 meV per atom in nine of ten, but about one magnetic run in fifty ended in another state."}, "caution": "Some of these results are doubtful; see the notes after them.", "structure": {"origin_choice": 2, "cell": {"a": 13.633}, "sites": [["Ca", "16c", 0, 0, 0], ["Ca", "48f", 0.424, 0.125, 0.125], ["Rh", "32e", 0.2123, 0.2123, 0.2123], ["B", "8a", 0.125, 0.125, 0.125]], "relaxed_in": "r²SCAN", "starting_structure": "a guess, made by putting other elements into another crystal's structure, and relaxing or resizing it with learned potentials"}, "values": {"magnetic_order": "ferromagnetic", "kind_of_order_is_decided_in_this_method": false, "net_moment_μB_per_formula_unit": 0.31, "magnetisation_T": 0.011, "spin_polarisation_at_fermi_level_percent": -4, "list_of_orders": [{"order": "parallel spins", "energy_meV_per_magnetic_atom": 0}, {"order": "no moments", "energy_meV_per_magnetic_atom": 5.5}]}, "ground_state": {"method": "r²SCAN", "program": "dft", "energy_above_hull_meV_per_atom": 46}, "notes_on_the_results": {"notes": ["By their coarse meshes of k-points, the list's energies can be several meV off.", "The polarisation is averaged over about 0.1 eV, and is negative since it favours the minority spin.", "The magnetic order is undecided, since a rougher run with opposed spins, which are slight within the atomic spheres, ended near or below parallel spins and wasn't followed up. The values are for the lowest of the other states. The moment lies between the atoms. DFT often gives a metal weak moments that the real one lacks, so this one's may not be real.", "No state is clearly lower than this one, of those found from eight collinear starts. The list's distances and energies, per Rh, are from rougher runs with fewer k-points, on the structure relaxed from parallel spins. With the full k-points, and relaxed only where that promised a gain, the best other state lies 7.8 meV per Rh higher. One rougher run, whose opposed spins are slight within the atomic spheres, ended 1.8 meV per Rh above parallel spins, and isn't counted among the other states. So parallel spins may lead by less or not at all."]}}